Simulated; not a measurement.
{"material": "P4/n SrBr₂(110) on P-42₁m BaSe₃(101)", "family": "junctions of semiconductors and insulators", "design": {"substrate": "BaSe3", "film": "SrBr2", "fit": 1}, "method": "One abrupt interface between two stoichiometric slabs in vacuum, at 0 K, with the film strained to the substrate. Indices are on the axes of each space group's standard setting. Each crystal was relaxed beforehand in r²SCAN+rVV10 in VASP. The learned potential PET-MAD ranked its faces and endings, and with D3 chose the arrangement, and but for magnetic metals and some other magnets set the film's thinning and inner displacements and each slab's far face, which DFT holds as they are. r²SCAN+rVV10 in our DFT code (PAW, 480 eV, dipole correction) relaxed up to 6 Å on each side of the interface, and the same atoms of each slab alone, for up to three pairs of endings. The values are those of the pair with the highest work of separation less the cost of its two cuts, which is the potential's less what the bare slabs gain in DFT. Band edges are those of the unstrained bulk crystals in HSE06, plus any spin–orbit shift from r²SCAN in VASP, lined up by the atoms' potentials in each slab's middle, and followed to the interface along any field there.", "check_against_measurements": {"summary": "The valence offsets were compared with published measurements on 103 pairs, whatever face was measured, and the conduction offsets on 40, many of them derived from measured gaps. They were 0.91 and 0.93 eV off (root mean square). Half of the valence offsets were within 0.38 eV, but 19 missed by over 1 eV, and the worst by 3.9 eV. Sorted afterwards, those with a face that is said to be made neutral by a partly filled plane, or with a warning of a field, did no better than predicting no change, and those with a gap of over 6 eV were about 1.2 eV off. The work and the dipole are unchecked. About a fifth of the library was added after this comparison: most of its magnets, ordered alloys and semimetals, every crystal of over 24 atoms, and those with Pr, Nd or a noble gas.", "properties": {"valence offset": {"bar": "missed, with a mean error in a change of 0.92 eV, against a bar of 0.35 and 1.76 for predicting no change", "least_change_taken_as_resolved": "0.95 eV"}, "conduction offset": {"bar": "missed, with a mean error in a change of 0.70 eV, against a bar of 0.35 and 1.42 for predicting no change", "least_change_taken_as_resolved": "0.95 eV"}}}, "warnings": ["Only those faces of SrBr₂ that have small cells were tried, so it may have one of lower energy.", "Nothing tests how far the two crystals would react in time, or whether this interface could be grown. Other faces, endings or oxygen contents can give very different values."], "caution": "Some of these results are doubtful; see the notes after them.", "substrate": {"formula": "BaSe3", "space_group": "P-42_1m", "lattice_lengths_A": [7.308, 7.308, 4.229], "face": "(101)", "cells_in_the_ending": 1, "outer_planes_before_relaxing": "Se, Ba at 0.6 Å, Se₂ at 1.3 Å, Se₂ at 1.8 Å", "on_the_relaxed_bare_face": "each element's outermost atom lies at a depth of 0.0 Å for Se and 0.9 Å for Ba", "hse06_gap_eV": 1.86, "r2scan_rvv10_gap_without_spin_orbit_coupling_eV": 1.33, "spin_orbit_coupling_included": true, "bare_ionisation_energy_eV": 5.14, "bare_electron_affinity_eV": 3.29}, "film": {"formula": "SrBr2", "space_group": "P4/n", "lattice_lengths_A": [11.598, 11.598, 7.085], "face": "(110)", "cells_in_the_ending": 1, "outer_planes_before_relaxing": "Br₂, Sr₄Br₄ at 1.6 Å (the cut goes through a plane of Br₄, and leaves it partly filled, with Br₂)", "on_the_relaxed_bare_face": "each element's outermost atom lies at a depth of 0.0 Å for Br and 1.7 Å for Sr", "note": "The lattice lengths are the unstrained crystal's, and the bare levels the strained film's.", "hse06_gap_eV": 5.51, "r2scan_rvv10_gap_without_spin_orbit_coupling_eV": 5.03, "spin_orbit_coupling_included": true, "bare_ionisation_energy_eV": 7.79, "bare_electron_affinity_eV": 2.28}, "fit": "1 cell of SrBr₂(110) on 2 of BaSe₃(101), with [001] along [010], in 123.4 Å² and 202 atoms; the film is strained by +3.1% and +2.9% in the plane and −2.2% along its normal", "values": {"valence_offset_eV": -1.9, "conduction_offset_eV": 1.76, "work_of_separation_J_per_m2": 0.59, "shortest_distance_across_A": 3.2, "interface_dipole_eV": 0.75, "alignment": "straddling (type I), with the lower conduction edge in BaSe₃ and the higher valence edge in BaSe₃"}, "standard_errors": {}, "definitions": {"valence_offset_eV": "The film's valence edge less the substrate's.", "conduction_offset_eV": "The film's conduction edge less the substrate's.", "work_of_separation_J_per_m2": "The energy to part the interface into two relaxed slabs, with the film still strained.", "shortest_distance_across_A": "The shortest distance between an atom of the substrate and one of the film.", "interface_dipole_eV": "How far joining raises the film's levels against the substrate's, from where a common vacuum level puts them."}, "search": ["the learned potential PET-MAD, with D3's dispersion, relaxed 64 placings of 3 pairs of endings, and has a work of separation of 0.60 J/m² for this one", "BaSe₃ ends, before relaxing and in one cell of its face, in Se, Ba at 0.6 Å, Se₂ at 1.3 Å, Se₂ at 1.8 Å", "SrBr₂ ends, before relaxing and in one cell of its face, in Br₂, Sr₄Br₄ at 1.6 Å (the cut goes through a plane of Br₄, and leaves it partly filled, with Br₂)"], "other_endings": ["in the same DFT with SrBr₂ ending in Sr₂Br₂, Br₄ at 1.7 Å, Sr₂ at 2.7 Å (the cut goes through a plane of Sr₄Br₄, and leaves it partly filled, with Sr₂Br₂), which ranks 0.06 J/m² behind: valence offset −1.59 eV, conduction offset +2.06 eV, dipole −0.15 eV and work of separation 0.57 J/m², with a bare ionisation energy of 6.59 eV for SrBr₂ and Sr–Se nearest across (its joined cell's furthest atom, of Sr, moved 4.14 Å; less sure, for a rearranged joined cell and the start of a reaction or of mixing)", "in the same DFT with SrBr₂ ending in Br₂, Sr₂ at 0.9 Å, Br₄ at 1.5 Å, Sr₂ at 2.4 Å (the cut goes through a plane of Br₄, and leaves it partly filled, with Br₂), which ranks 0.06 J/m² behind: valence offset −2.31 eV, conduction offset +1.34 eV, dipole −0.12 eV and work of separation 0.53 J/m², with a bare ionisation energy of 7.34 eV for SrBr₂ and Sr–Se nearest across (its joined cell's furthest atom, of Br, moved 2.08 Å; less sure, for a rearranged joined cell)"], "bonding": "shortest distance across 3.20 Å (Sr–Se, the film's atom first); contacts within 1.17 times their covalent radii and 0.7 Å of both atoms' shortest: Sr–Se 4.1 per nm² at 3.20–3.36 Å, Br–Ba 6.5 per nm² at 3.28–3.85 Å, Sr–Ba 0.8 per nm² at 3.78 Å", "structure": {"cell_A": [[7.308, 0.0, 0.0], [0.0, 16.886, 0.0], [0.0, 0.0, 64.0]], "symbols": "Se Ba Se Se Se Se Ba Se Se Ba Se Se Se Se Ba Se Se Ba Se Se Se Se Ba Se Se Ba Se Se Se Se Ba Se Se Ba Se Se Se Se Ba Se Se Ba Se Se Se Se Ba Se Se Ba Se Se Se Se Ba Se Se Ba Se Se Se Se Ba Se Se Ba Se Se Se Se Ba Se Se Ba Se Se Se Se Ba Se Se Ba Se Se Se Se Ba Se Se Ba Se Se Se Se Ba Se Se Ba Se Se Se Se Ba Se Se Ba Se Se Se Se Ba Se Br Br Sr Sr Br Br Br Br Sr Sr Br Br Br Br Sr Sr Br Br Br Br Sr Sr Br Br Br Br Sr Sr Br Br Br Br Sr Sr Br Br Br Br Sr Sr Br Br Br Br Sr Sr Br Br Br Br Sr Sr Br Br Br Br Sr Sr Br Br Br Br Sr Sr Br Br Br Br Sr Sr Br Br Br Br Sr Sr Br Br Br Br Sr Sr Br Br Br Br Sr Sr Br Br", "substrate_atoms": 112, "positions_from_the_learned_potential_A": [[5.03, 3.91, 7.16], [3.7, 1.1, 8.11], [0.08, 0.68, 8.52], [2.34, 6.42, 8.54], [5.89, 7.32, 8.88], [3.75, 4.55, 9.04], [7.25, 4.4, 9.63], [1.4, 1.34, 10.38], [5.09, 1.93, 10.94], [3.64, 7.37, 11.54], [7.3, 7.07, 12.18], [2.25, 4.38, 12.29], [5.91, 5.19, 12.62], [3.65, 2.51, 12.74], [0.0, 2.15, 13.37], [1.4, 7.61, 14.02], [5.05, 8.29, 14.55], [3.65, 5.31, 15.2], [0.0, 4.95, 15.82], [2.26, 2.27, 15.95], [5.91, 3.07, 16.28], [3.65, 0.39, 16.4], [0.0, 0.03, 17.03], [1.4, 5.49, 17.68], [5.05, 6.17, 18.21], [3.65, 3.19, 18.86], [0.0, 2.83, 19.48], [2.26, 0.15, 19.61], [5.91, 0.95, 19.94], [3.65, 6.72, 20.06], [0.0, 6.35, 20.69], [1.4, 3.37, 21.34], [5.05, 4.06, 21.87], [3.65, 1.07, 22.52], [0.0, 0.71, 23.14], [2.26, 6.48, 23.27], [5.91, 7.28, 23.6], [3.65, 4.6, 23.72], [0.0, 4.24, 24.35], [1.4, 1.25, 25.0], [5.05, 1.94, 25.53], [3.65, 7.4, 26.18], [0.0, 7.04, 26.8], [2.26, 4.41, 26.92], [5.91, 5.16, 27.28], [3.64, 2.51, 27.37], [7.31, 2.16, 27.93], [1.39, 7.62, 28.67], [5.0, 8.26, 29.14], [3.69, 5.22, 29.95], [0.15, 4.99, 30.38], [2.23, 2.33, 30.4], [6.05, 3.15, 31.02], [3.65, 0.52, 30.9], [0.01, 0.07, 31.35], [1.42, 5.5, 32.36], [5.03, 12.36, 7.16], [3.7, 9.55, 8.11], [0.08, 9.12, 8.52], [2.34, 14.86, 8.54], [5.89, 15.76, 8.88], [3.75, 13.0, 9.04], [7.25, 12.85, 9.63], [1.4, 9.78, 10.38], [5.09, 10.37, 10.94], [3.64, 15.81, 11.54], [7.3, 15.51, 12.18], [2.25, 12.82, 12.29], [5.91, 13.63, 12.62], [3.65, 10.95, 12.74], [0.0, 10.59, 13.37], [1.4, 16.05, 14.02], [5.05, 16.73, 14.55], [3.65, 13.75, 15.2], [0.0, 13.39, 15.82], [2.26, 10.71, 15.95], [5.91, 11.51, 16.28], [3.65, 8.83, 16.4], [0.0, 8.47, 17.03], [1.4, 13.93, 17.68], [5.05, 14.62, 18.21], [3.65, 11.63, 18.86], [0.0, 11.27, 19.48], [2.26, 8.59, 19.61], [5.91, 9.39, 19.94], [3.65, 15.16, 20.06], [0.0, 14.8, 20.69], [1.4, 11.81, 21.34], [5.05, 12.5, 21.87], [3.65, 9.52, 22.52], [0.0, 9.15, 23.14], [2.26, 14.92, 23.27], [5.91, 15.72, 23.6], [3.65, 13.04, 23.72], [0.0, 12.68, 24.35], [1.4, 9.7, 25.0], [5.05, 10.38, 25.53], [3.65, 15.84, 26.18], [0.0, 15.48, 26.8], [2.24, 12.84, 26.94], [5.9, 13.61, 27.26], [3.63, 10.96, 27.36], [7.27, 10.6, 28.02], [1.44, 16.05, 28.61], [5.03, 16.71, 29.07], [3.66, 13.73, 29.92], [0.05, 13.32, 30.57], [2.17, 10.82, 30.55], [5.84, 11.56, 31.03], [3.55, 8.92, 30.92], [7.14, 8.5, 31.62], [1.29, 14.07, 32.48], [2.13, 12.63, 56.8], [0.81, 4.14, 56.84], [3.22, 10.14, 55.66], [6.94, 1.7, 55.68], [1.78, 16.46, 55.54], [1.07, 8.01, 55.54], [6.01, 11.15, 55.25], [4.16, 2.72, 55.24], [0.4, 13.76, 54.54], [2.43, 5.31, 54.53], [4.34, 7.84, 53.8], [5.83, 16.29, 53.8], [0.83, 2.91, 53.28], [2.0, 11.35, 53.27], [6.97, 9.22, 52.97], [3.18, 0.78, 52.97], [0.75, 6.34, 52.09], [2.08, 14.78, 52.1], [4.26, 4.54, 51.97], [5.88, 12.98, 51.98], [6.9, 3.71, 50.53], [3.24, 12.15, 50.53], [1.44, 9.54, 50.41], [1.4, 1.1, 50.41], [5.07, 9.54, 50.41], [5.08, 1.1, 50.41], [3.25, 6.92, 50.29], [6.9, 15.37, 50.29], [5.98, 6.27, 48.86], [4.17, 14.72, 48.87], [2.14, 4.33, 48.79], [0.69, 12.77, 48.79], [3.23, 1.24, 47.92], [6.92, 9.69, 47.92], [2.13, 7.82, 47.35], [0.7, 16.26, 47.36], [5.99, 2.74, 47.33], [4.15, 11.18, 47.33], [0.35, 5.31, 46.4], [2.49, 13.76, 46.4], [4.14, 16.34, 45.47], [6.0, 7.9, 45.47], [0.71, 11.26, 45.44], [2.13, 2.82, 45.44], [6.92, 0.94, 44.88], [3.23, 9.39, 44.88], [0.7, 14.75, 44.0], [2.14, 6.3, 44.01], [4.18, 12.81, 43.94], [5.97, 4.37, 43.93], [6.9, 12.15, 42.51], [3.24, 3.71, 42.51], [1.44, 1.1, 42.39], [1.4, 9.54, 42.39], [5.07, 1.1, 42.39], [5.08, 9.54, 42.39], [3.25, 15.37, 42.27], [6.9, 6.92, 42.27], [5.98, 14.72, 40.84], [4.17, 6.27, 40.84], [2.14, 12.77, 40.77], [0.69, 4.33, 40.77], [3.23, 9.68, 39.89], [6.92, 1.25, 39.89], [2.13, 16.26, 39.33], [0.7, 7.82, 39.33], [5.99, 11.18, 39.3], [4.15, 2.74, 39.31], [0.35, 13.76, 38.38], [2.49, 5.32, 38.38], [4.2, 7.88, 37.51], [5.87, 16.31, 37.58], [0.67, 2.81, 37.34], [2.15, 11.25, 37.38], [6.93, 9.49, 36.82], [3.2, 1.08, 36.73], [0.51, 6.41, 35.98], [2.29, 14.77, 36.0], [3.93, 4.37, 35.8], [6.09, 12.75, 35.89], [6.77, 3.82, 34.26], [3.4, 12.25, 34.24], [1.43, 9.74, 34.19], [1.41, 1.13, 34.11], [5.1, 9.6, 34.34], [5.16, 1.19, 34.35], [3.15, 7.25, 34.66], [6.88, 15.53, 34.82], [5.16, 6.17, 32.81], [4.77, 14.72, 32.87]], "relaxed_positions_A": [[5.03, 3.91, 7.16], [3.7, 1.1, 8.11], [0.08, 0.68, 8.52], [2.34, 6.42, 8.54], [5.89, 7.32, 8.88], [3.75, 4.55, 9.04], [7.25, 4.4, 9.63], [1.4, 1.34, 10.38], [5.09, 1.93, 10.94], [3.64, 7.37, 11.54], [7.3, 7.07, 12.18], [2.25, 4.38, 12.29], [5.91, 5.19, 12.62], [3.65, 2.51, 12.74], [0.0, 2.15, 13.37], [1.4, 7.61, 14.02], [5.05, 8.29, 14.55], [3.65, 5.31, 15.2], [0.0, 4.95, 15.82], [2.26, 2.27, 15.95], [5.91, 3.07, 16.28], [3.65, 0.39, 16.4], [0.0, 0.03, 17.03], [1.4, 5.49, 17.68], [5.05, 6.17, 18.21], [3.65, 3.19, 18.86], [0.0, 2.83, 19.48], [2.26, 0.15, 19.61], [5.91, 0.95, 19.94], [3.65, 6.72, 20.06], [0.0, 6.35, 20.69], [1.4, 3.37, 21.34], [5.05, 4.06, 21.87], [3.65, 1.07, 22.52], [0.0, 0.71, 23.14], [2.26, 6.48, 23.27], [5.91, 7.28, 23.6], [3.65, 4.6, 23.72], [0.0, 4.24, 24.35], [1.4, 1.25, 25.0], [5.05, 1.94, 25.53], [3.65, 7.4, 26.18], [0.0, 7.04, 26.8], [2.28, 4.38, 26.94], [5.92, 5.16, 27.31], [3.66, 2.49, 27.39], [7.32, 2.14, 27.93], [1.38, 7.6, 28.68], [4.99, 8.27, 29.16], [3.7, 5.22, 29.93], [0.14, 5.01, 30.38], [2.25, 2.31, 30.43], [6.07, 3.16, 31.03], [3.66, 0.5, 30.93], [0.0, 0.07, 31.35], [1.43, 5.5, 32.35], [5.03, 12.36, 7.16], [3.7, 9.55, 8.11], [0.08, 9.12, 8.52], [2.34, 14.86, 8.54], [5.89, 15.76, 8.88], [3.75, 13.0, 9.04], [7.25, 12.85, 9.63], [1.4, 9.78, 10.38], [5.09, 10.37, 10.94], [3.64, 15.81, 11.54], [7.3, 15.51, 12.18], [2.25, 12.82, 12.29], [5.91, 13.63, 12.62], [3.65, 10.95, 12.74], [0.0, 10.59, 13.37], [1.4, 16.05, 14.02], [5.05, 16.73, 14.55], [3.65, 13.75, 15.2], [0.0, 13.39, 15.82], [2.26, 10.71, 15.95], [5.91, 11.51, 16.28], [3.65, 8.83, 16.4], [0.0, 8.47, 17.03], [1.4, 13.93, 17.68], [5.05, 14.62, 18.21], [3.65, 11.63, 18.86], [0.0, 11.27, 19.48], [2.26, 8.59, 19.61], [5.91, 9.39, 19.94], [3.65, 15.16, 20.06], [0.0, 14.8, 20.69], [1.4, 11.81, 21.34], [5.05, 12.5, 21.87], [3.65, 9.52, 22.52], [0.0, 9.15, 23.14], [2.26, 14.92, 23.27], [5.91, 15.72, 23.6], [3.65, 13.04, 23.72], [0.0, 12.68, 24.35], [1.4, 9.7, 25.0], [5.05, 10.38, 25.53], [3.65, 15.84, 26.18], [0.0, 15.48, 26.8], [2.26, 12.81, 26.95], [5.91, 13.61, 27.28], [3.65, 10.93, 27.38], [7.28, 10.59, 28.02], [1.43, 16.04, 28.61], [5.02, 16.72, 29.09], [3.65, 13.73, 29.9], [0.03, 13.36, 30.56], [2.22, 10.78, 30.6], [5.87, 11.58, 31.04], [3.6, 8.9, 30.98], [7.16, 8.48, 31.61], [1.27, 14.06, 32.48], [2.12, 12.63, 56.8], [0.81, 4.14, 56.84], [3.22, 10.14, 55.66], [6.93, 1.7, 55.68], [1.77, 16.45, 55.54], [1.07, 8.0, 55.54], [6.01, 11.14, 55.26], [4.16, 2.71, 55.24], [0.4, 13.75, 54.54], [2.43, 5.31, 54.53], [4.33, 7.83, 53.8], [5.82, 16.29, 53.8], [0.83, 2.9, 53.28], [2.0, 11.35, 53.27], [6.97, 9.21, 52.97], [3.18, 0.78, 52.97], [0.75, 6.34, 52.1], [2.08, 14.78, 52.11], [4.25, 4.53, 51.97], [5.88, 12.97, 51.98], [6.9, 3.7, 50.53], [3.24, 12.15, 50.53], [1.44, 9.53, 50.41], [1.39, 1.09, 50.41], [5.07, 9.54, 50.41], [5.07, 1.09, 50.41], [3.24, 6.92, 50.29], [6.9, 15.36, 50.29], [5.97, 6.27, 48.87], [4.16, 14.71, 48.87], [2.14, 4.33, 48.8], [0.69, 12.77, 48.8], [3.23, 1.24, 47.92], [6.91, 9.68, 47.92], [2.13, 7.82, 47.36], [0.7, 16.26, 47.36], [5.99, 2.73, 47.33], [4.15, 11.18, 47.33], [0.34, 5.31, 46.4], [2.49, 13.76, 46.4], [4.14, 16.33, 45.47], [6.0, 7.89, 45.47], [0.7, 11.26, 45.44], [2.13, 2.81, 45.44], [6.91, 0.94, 44.88], [3.23, 9.39, 44.89], [0.69, 14.74, 44.01], [2.14, 6.3, 44.01], [4.17, 12.8, 43.94], [5.96, 4.36, 43.94], [6.9, 12.15, 42.51], [3.24, 3.71, 42.51], [1.44, 1.09, 42.39], [1.39, 9.53, 42.39], [5.07, 1.09, 42.39], [5.07, 9.54, 42.39], [3.24, 15.36, 42.27], [6.9, 6.92, 42.27], [5.97, 14.71, 40.84], [4.16, 6.27, 40.85], [2.14, 12.77, 40.77], [0.69, 4.33, 40.77], [3.23, 9.68, 39.9], [6.91, 1.24, 39.9], [2.13, 16.26, 39.33], [0.7, 7.81, 39.34], [5.99, 11.17, 39.31], [4.15, 2.74, 39.31], [0.34, 13.75, 38.38], [2.49, 5.31, 38.38], [4.19, 7.88, 37.52], [5.86, 16.31, 37.59], [0.67, 2.8, 37.36], [2.15, 11.25, 37.4], [6.93, 9.49, 36.81], [3.2, 1.08, 36.72], [0.5, 6.41, 36.0], [2.29, 14.76, 36.01], [3.91, 4.36, 35.81], [6.1, 12.75, 35.9], [6.77, 3.82, 34.23], [3.4, 12.24, 34.19], [1.42, 9.74, 34.22], [1.42, 1.13, 34.13], [5.09, 9.61, 34.35], [5.17, 1.19, 34.35], [3.14, 7.25, 34.66], [6.89, 15.53, 34.83], [5.16, 6.18, 32.84], [4.78, 14.73, 32.88]], "largest_force_eV_per_A": 0.05}, "notes_on_the_results": {"warnings": ["SrBr₂'s bare levels, and so the dipole, are those of its partly filled plane, and may be far from a real surface's. So may the line-up, where the crystals hardly bond."]}, "run_times": ["structure search with the learned potential PET-MAD and D3 (202 atoms): 469 s on 16 vCPUs (AMD EPYC).", "r²SCAN+rVV10 potentials and edges of a bulk crystal in our DFT code, 2 runs (8 to 30 atoms): 6 to 19 s each on 16 vCPUs (AMD EPYC, Intel Xeon).", "HSE06 band edges of a bulk crystal in our DFT code (8 atoms): 23 s on 16 vCPUs (AMD EPYC).", "HSE06 band edges of a bulk crystal in our DFT code (30 atoms): 23 s on 60 vCPUs (AMD EPYC).", "r²SCAN+rVV10 relaxation of a slab in our DFT code, 7 runs (90 to 202 atoms): 59 to 1,096 s each on 16 vCPUs (Intel Xeon).", "r²SCAN+rVV10 single point of a slab in our DFT code, 3 runs (202 atoms): 356 to 748 s each on 60 vCPUs (Intel Xeon).", "r²SCAN+rVV10 single point of a slab in our DFT code, 4 runs (90 to 112 atoms): 103 to 439 s each on 16 vCPUs (Intel Xeon)."]}